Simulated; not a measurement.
{"property": "nucleation of a metal on a surface: a small cluster, flat against heaped", "metal": "Au", "atoms": 4, "substrate": "β-Si₃N₄(10-10) with 4.5 NH₂ and 4.5 NH per nm²", "series": ["Au clusters on β-Si₃N₄(10-10) with 4.5 NH₂ and 4.5 NH per nm², by the number of atoms", "Clusters of 4 atoms on β-Si₃N₄(10-10) with 4.5 NH₂ and 4.5 NH per nm², by the metal", "Clusters of 4 Au atoms, by the substrate"], "slab": "The slab was cut from the bulk crystal, with six planes of Si. Its lowest layers are held at the bulk's places, and their cut bonds are capped with H. Its top was annealed with the learned potential PET-MAD-S 1.6, and r²SCAN+rVV10 then chose among several forms. Its cell has 120 atoms.", "method": "Plane-wave PAW DFT, with a dipole correction, a 2×2 k-mesh and 0.03 eV of Gaussian smearing, from which the energies are extrapolated to none. r²SCAN+rVV10 (cutoff 510 eV) chose the structures. PBEsol (510 eV) and rev-vdW-DF2 (510 eV) relaxed those again wherever they give a value, with no wider search. All are on r²SCAN+rVV10's lattice. HSE06+D3(BJ) (510 eV) gives single points on r²SCAN+rVV10's structures. In the DFT code each final energy had a search for lower electronic states with collinear spins, which doesn't try every magnetic order. There is no spin–orbit, zero-point or thermal term, and no vibrations were calculated. The free atom is in each method's lowest state, which needn't be the real atom's.", "search": "The learned potentials PET-MAD-S v1.6.0 and PET-OMat-S v1.0.0 (with D3) and a third one relaxed 490 random, grown and altered starts, and any that split or came within 4.3 Å of its periodic image was dropped. r²SCAN+rVV10 at 450 eV on a 1×1 k-mesh shifted off Γ began to relax 19 of their low structures, and went on with 5, of which 3 had the full settings. A potential also chose some of the relaxations' steps, but every structure here ends on DFT's own forces (at most 0.06 eV/Å, or 0.08 in the other relaxed methods).", "definitions": "A cluster is heaped if an atom sits on top of others, or stands over 1.2 Å above one and clearly further from the slab, so an upright one counts. Any other is called flat, and can be tilted, puckered or even three-dimensional. Either may be a saddle. One under which a bond of the slab has parted counts apart, as reacted. Reactions, alloying and defects weren't searched for. But for their difference, the energies are of the lower of flat and heaped, and a positive binding is a gain.", "known_errors": "This method missed our own marks against measurements. In r²SCAN+rVV10, dimers' binding on metals had a median error of 47% (0.09 eV; always guessing the measured median gives 34%), too strong in 6 of 14, with the right sign in 10 of 11 changes over 0.1 eV. Lone atoms' binding, nearly all on metals, had a median error of 26% (0.53 eV; always guessing the measured median gives 15%), too strong in 21 of 26, with the right sign in 48 of 62 changes over 0.1 eV. Whether the flat cluster of six is the lower gave the observed wetting in 50 of 59 pairs, and wrongly said 'wets' in 9 and 'does not wet' in 0, while guessing that metals alone are wetted gets 50. No nitride, silica or passivated face was among these. A search of twice the effort from another seed, on 25 random pairs of this sort, ended over 0.1 eV lower for 8 of 129 structures and as much higher for 1 (by at most 1.2 eV, or 11% of that one's binding against free atoms). It found 6 forms that the first hadn't, and missed 3. With a denser mesh (and a metal one layer thicker) or a wider sheet, the binding per atom of 12 clusters of four against free atoms moved by at most 0.09 eV (2%). Heaped less flat moved by at most 0.11 eV (10% of its mean size), but for one case whose new search missed the lowest heap, by 2.0 eV.", "doubts": ["Some of these results are doubtful; see the notes after them."], "energies_eV": {"heaped less flat, for the whole cluster (positive if flat is lower)": {"r²SCAN+rVV10": 0.35, "PBEsol": 0.23, "rev-vdW-DF2": 0.41, "HSE06+D3(BJ)": 0.43}, "binding per atom, against lone adatoms": {"r²SCAN+rVV10": 1.35, "PBEsol": 1.45, "rev-vdW-DF2": 1.33, "HSE06+D3(BJ)": 1.36}, "binding of the last atom, against a lone adatom": {"r²SCAN+rVV10": 2.01, "PBEsol": 2.12, "rev-vdW-DF2": 2.03}, "energy per atom over the bulk metal": {"r²SCAN+rVV10": 1.09, "PBEsol": 1.07, "rev-vdW-DF2": 0.87}, "binding per atom, against free atoms": {"r²SCAN+rVV10": 2.73, "PBEsol": 2.67, "rev-vdW-DF2": 2.5, "HSE06+D3(BJ)": 2.52}, "binding against two clusters, of 2 and 2 atoms": {"r²SCAN+rVV10": 0.19, "PBEsol": 0.08, "rev-vdW-DF2": 0.16, "HSE06+D3(BJ)": 0.27}}, "agreement_on_the_sign": {"heaped less flat, for the whole cluster (positive if flat is lower)": "all 4 methods agree", "binding per atom, against lone adatoms": "all 4 methods agree"}, "structures_in_r²SCAN+rVV10": {"surface_cell_ang": [[11.56, 0.0], [-1.57, 11.45]], "flat": {"shape": "planar", "raised_atoms": 0, "distances_between_neighbours_ang": [2.54, 2.64, 2.64, 2.65], "each_atom's_nearest_in_the_slab_ang": ["H 2.49", "N 2.22", "N 2.20", "H 2.50, H 2.83"], "heights_over_the_clean_slab's_highest_atom_but_H_ang": [1.1, 0.49, 0.51, 0.98], "largest_move_of_a_slab_atom_but_H_ang": 0.54, "bader_charge_e": -0.36, "atoms'_Hirshfeld_moments_muB": [0.0, 0.0, 0.0, 0.0], "moment_of_the_cell_muB": 0.0, "highest_filled_and_lowest_empty_level_on_the_mesh_from_the_vacuum_eV": [-5.17, -2.94], "binding_within_the_cluster_lifted_off_and_frozen_eV": 6.68, "binding_of_that_frozen_cluster_to_the_slab_eV": 4.25, "distance_to_its_periodic_image_ang": 7.4, "atoms_from_its_middle_ang": ["Au 2.23 -2.04 0.33", "Au -0.42 2.16 -0.28", "Au -2.18 0.20 -0.26", "Au 0.37 -0.32 0.21"], "nearest_slab_atoms_ang": ["N -3.81 -1.20 -0.72", "N 0.73 4.01 -0.74", "H 1.60 -1.67 -2.05", "H -0.43 0.12 -2.12", "H -2.49 1.92 -2.12", "H 1.61 3.81 -0.28", "H -3.48 -2.08 -0.33", "H 0.23 4.80 -0.33", "H -4.71 -0.91 -0.33", "H 2.49 1.46 -0.40", "H 4.38 -0.15 -0.45", "H 3.61 -3.42 -2.06", "H 0.50 -4.58 -0.18", "H -1.38 -2.86 -0.22", "N -0.03 3.18 -3.27", "Si -3.94 -1.33 -2.49", "N -0.53 0.37 -3.10", "N -2.34 -1.73 -2.99", "Si 0.99 4.32 -2.49"]}, "heaped": {"shape": "three-dimensional", "raised_atoms": 1, "distances_between_neighbours_ang": [2.5, 2.57, 2.74, 2.74], "each_atom's_nearest_in_the_slab_ang": ["N 2.18, H 2.49", "N 2.31, H 2.58, H 2.65", "H 2.86, H 2.99, H 3.21", "N 2.24, H 2.38"], "heights_over_the_clean_slab's_highest_atom_but_H_ang": [-0.18, 0.57, 1.5, 0.57], "largest_move_of_a_slab_atom_but_H_ang": 0.52, "bader_charge_e": -0.46, "atoms'_Hirshfeld_moments_muB": [0.0, 0.0, 0.0, 0.0], "moment_of_the_cell_muB": 0.0, "highest_filled_and_lowest_empty_level_on_the_mesh_from_the_vacuum_eV": [-4.66, -2.37], "binding_within_the_cluster_lifted_off_and_frozen_eV": 6.15, "binding_of_that_frozen_cluster_to_the_slab_eV": 4.42, "distance_to_its_periodic_image_ang": 7.8, "atoms_from_its_middle_ang": ["Au 1.84 -1.69 -0.80", "Au -0.36 2.03 -0.05", "Au 0.53 -0.39 0.89", "Au -2.01 0.05 -0.04"], "nearest_slab_atoms_ang": ["N 2.38 -2.18 -2.86", "N -3.26 -1.74 -0.55", "N 1.32 3.53 -0.58", "H -2.06 1.52 -1.92", "H 3.12 -2.87 -2.59", "H -0.04 -0.22 -1.91", "H 2.11 2.98 -0.21", "H -1.01 4.63 -0.22", "H -4.19 -1.57 -0.16", "H -2.82 -2.56 -0.15", "H 3.00 0.82 -0.32", "H 1.23 4.39 -0.05", "H -0.78 -3.13 -0.15", "N 0.11 -0.20 -2.92", "Si 3.31 -0.86 -3.53", "N 0.58 2.62 -3.10", "Si -3.34 -1.87 -2.31", "H -5.28 0.28 0.01", "H 4.92 -0.62 -0.31", "N -2.12 1.73 -2.92"]}}, "states_in_HSE06+D3(BJ)": {"flat": {"moment_of_the_cell_muB": 0.0, "highest_filled_and_lowest_empty_level_on_the_mesh_from_the_vacuum_eV": [-5.76, -2.57]}, "heaped": {"moment_of_the_cell_muB": 0.0, "highest_filled_and_lowest_empty_level_on_the_mesh_from_the_vacuum_eV": [-4.74, -2.03]}, "clean slab": {"band_edges_from_the_vacuum_on_a_2x2_mesh_through_Gamma_eV": [-5.44, -0.76]}, "D3's_part_of_heaped_less_flat_which_can_jump_with_coordination_eV": -0.13}, "lone_adatom": {"binding_against_the_free_atom_eV": {"r²SCAN+rVV10": 1.38, "PBEsol": 1.22, "rev-vdW-DF2": 1.16, "HSE06+D3(BJ)": 1.15}, "in_r²SCAN+rVV10": {"each_atom's_nearest_in_the_slab_ang": ["N 2.20"], "heights_over_the_clean_slab's_highest_atom_but_H_ang": [0.67], "largest_move_of_a_slab_atom_but_H_ang": 0.31, "bader_charge_e": -0.24, "atoms'_Hirshfeld_moments_muB": [0.7], "moment_of_the_cell_muB": 1.0, "highest_filled_and_lowest_empty_level_on_the_mesh_from_the_vacuum_eV": [-4.37, -2.77]}}, "free_atom's_unpaired_electrons": {"r²SCAN+rVV10": 1.0, "PBEsol": 1.0, "rev-vdW-DF2": 1.0, "HSE06+D3(BJ)": 1.0}, "bulk_metal_cohesive_energy_eV": {"r²SCAN+rVV10": 3.82, "PBEsol": 3.73, "rev-vdW-DF2": 3.37}, "clean_slab_in_r²SCAN+rVV10": {"band_edges_from_the_vacuum_on_a_2x2_mesh_through_Gamma_eV": [-4.8, -0.71]}, "other_runs": "Those of the lone adatom, the clean slab and the other references are in this pair's record of two atoms, and each smaller cluster's in its own.", "notes_on_the_results": {"doubts": ["Under the lone adatom, a slab atom over 4.5 Å away moved by 1.4 Å, so its energy may include a change of the surface itself.", "Under the flat cluster of 3, a slab atom over 4.5 Å away moved by 1.3 Å, so its energy may include a change of the surface itself.", "Under the flat cluster, a slab atom over 4.5 Å away moved by 1.1 Å, so its energy may include a change of the surface itself."]}, "run_times": ["relaxations with a learned potential, and not DFT, 5 runs (124 atoms): 1 to 34 s each on one shared H100.", "search for a cluster's structures on the learned potential PET-MAD-S v1.6.0 (124 atoms): 1,209 s on 8 vCPUs (AMD EPYC).", "search for a cluster's structures on the learned potential PET-OMat-S v1.0.0 (124 atoms): 1,230 s on 8 vCPUs (AMD EPYC).", "r²SCAN+rVV10 points of a first look at a cluster, in the DFT code, 11 runs (124 atoms): 11 to 19 s each on one H100.", "r²SCAN+rVV10 points of a first look at a cluster (first steps chosen on PET-OMat-S v1.0.0, corrected to them), in the DFT code, 4 runs (124 atoms): 18 to 23 s each on one H100.", "r²SCAN+rVV10 points of a first look at a cluster (first steps chosen on PET-MAD-S v1.6.0, corrected to them), in the DFT code, 4 runs (124 atoms): 20 to 22 s each on one H100.", "r²SCAN+rVV10 points that relax a cluster, in the DFT code, 2 runs (124 atoms): 11 s each on one H100.", "r²SCAN+rVV10 points that relax a cluster (first steps chosen on PET-OMat-S v1.0.0, corrected to them), in the DFT code, 2 runs (124 atoms): 14 to 17 s each on one H100.", "r²SCAN+rVV10 points that relax a cluster, with the search for lower states, in the DFT code (124 atoms): 20 s on one H100.", "r²SCAN+rVV10 points that relax a cluster, with the search for lower states (first steps chosen on PET-MAD-S v1.6.0, corrected to them), in the DFT code (124 atoms): 26 s on one H100.", "r²SCAN+rVV10 points that relax a cluster, with the search for lower states (first steps chosen on PET-OMat-S v1.0.0, corrected to them), in the DFT code (124 atoms): 31 s on one H100.", "PBEsol points that relax a cluster, with the search for lower states, in the DFT code (124 atoms): 19 s on one H100.", "rev-vdW-DF2 points that relax a cluster, with the search for lower states, in the DFT code (124 atoms): 22 s on one H100.", "HSE06+D3(BJ) single point of a cluster on its slab, with the search for lower states, in the DFT code, 2 runs (124 atoms): 41 to 54 s each on one H100.", "r²SCAN+rVV10 single points of a cluster lifted off its slab, with the search for lower states, in the DFT code, 2 runs (4 atoms): 10 to 11 s each on one H100.", "PBEsol points that relax a cluster, with the search for lower states (first steps chosen on PET-OMat-S v1.0.0, corrected to them), in the DFT code (124 atoms): 38 s on one H100.", "rev-vdW-DF2 points that relax a cluster, with the search for lower states (first steps chosen on PET-OMat-S v1.0.0, corrected to them), in the DFT code (124 atoms): 43 s on one H100."]}